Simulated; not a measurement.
{"reaction": "WBr5 + GeH4 → WHBr4 + GeH3Br", "what": "Exchange of ligands in the gas: Br on W changes places with H on the Ge of GeH4.", "about": "One reaction of two uncharged molecules in the gas. The first is a precursor for atomic layer or chemical vapour deposition, a fragment of one or the product of its earlier exchanges, and the other a co-reactant, etchant, by-product or radical that it may meet. Such reactions run where doses overlap, and are only analogues of those on a surface. The reaction was listed by rule, so the same pair may react faster in another way, and its molecules may never have been made. Each is taken as a monomer, though some, such as BH3 and many of Al's, dimerise. Formulas show which atoms are joined, and no multiple bonds.", "method": {"program": "PySCF 2.15.1, in Gaussian basis sets with density fitting. Elements beyond Kr have scalar-relativistic core potentials, and lighter ones no relativity.", "search": "The learned potential OrbMol-v2 searched each molecule's shapes, conformers and spins. It sought the path from random guesses with the bonds half made, and by drawing the free molecules together, and followed each saddle down on both sides. Isomers of one complex are taken to interconvert freely.", "structures": "The lowest few forms of each molecule and the lowest path's saddles were relaxed in ωB97X-D3(BJ), in def2-TZVP with def2-SVP on C and H. So were that path's intermediates, and the reactants' complex and the deepest one where the potential binds them by over 34 kJ/mol, in one whole spin. That functional also gave the harmonic vibrations (by finite differences), the dipoles, the Mayer bond orders and the Hirshfeld charges, whose free atoms are spherical, spin-restricted Hartree–Fock ones.", "energies": "Single points on those structures in def2-TZVPD, with no counterpoise correction. ωB97M-V is the main method, and each molecule has the spin that is lowest in it. Open shells are unrestricted, and so is a singlet saddle, pair's complex or molecule with a partly filled d shell, where ωB97X-D3(BJ) finds that lower. Those states were tested for stability only in that functional, from which the others start. The d⁰ molecules of Cr, Ru and Os were tested too, unless a doubt says otherwise, but are taken as open shells only where all four functionals prefer that by 8 kJ/mol or more, since exact exchange favours it. Other singlet molecules are restricted and untested. r²SCAN has no exact exchange, and usually puts barriers too low. Spin–orbit coupling is left out, but for the levels of free O, OH and halogen atoms, which are from separate first-order PBE0 runs in our DFT code.", "CCSD(T)": "On restricted Hartree–Fock orbitals with a frozen core, in def2-TZVPP, plus MP2's change on going to def2-QZVPP. It isn't extrapolated to a complete basis. Transition metals' outer s and p shells, and the d shells of Ga to Br and In to I, are correlated in these valence bases with no counterpoise correction, which overbinds their saddles and complexes (by up to 26 kJ/mol, or 39%, in a few tests in MP2).", "thermal_terms": "Ideal gases at 1 bar, of rigid rotors with unscaled harmonic vibrations, each in one conformer. The entropy of modes under about 100 cm⁻¹ is damped by Grimme's formula. All the methods share these terms.", "rates": "Transition-state theory from the free reactants over each saddle, with Eckart's tunnelling. That is in series with their meeting, as hard spheres 5 Å across, and with the products' parting, by detailed balance with such a meeting (or for a single product, with its falling apart at kT/h). They're forward rates, in the limit of high pressure, with any complex in a steady state. An error of 10 kJ/mol changes one eightfold at 300 °C. The shared entropies' error can be tenfold too, and isn't in the spread."}, "known_errors": ["Against measurements on small molecules, ωB97M-V missed three of our five marks. Its reaction enthalpies are off by 7 kJ/mol on average (8%) in 27 cases with no transition metal, which passed, and by 20 (24%) in 14 with one, which missed. Its 16 rates of abstraction are off threefold on average, which passed. Its 12 other rates are off twentyfold, and their changes between like cases by 106%, which missed. The worst are its only two of transition metals: Ti(NMe2)4 with NH3 is ten million times too slow, for no known reason, and Fe(CO)4 with H2, which changes spin, 20,000 times too fast. Its 20 activation energies are off by 7 kJ/mol (42%), which missed. In that order CCSD(T), which lacks that Ti case, is off by 6%, 16%, elevenfold, eightfold and 21%. Four more cases have no calculated rate. Nearly all the rates are of silanes and germanes, and none is of Mo, W, Ru, Rh or Ir, nor of an exchange between centres, a silylation, an addition to an oxo or a transfer of O.", "In 47 random cases with a rate, most of them small, a separate search from other random starts gave one over ten times higher in 1 (2%), by 300,000 times, and over ten times lower in 2.", "DFT refines only the potential's lowest saddle for a stage, unless that fails. "], "molecules": {"WBr5": {"spin": "doublet", "reacting_bonds": ["W–Br 2.39 Å, order 1.20"], "charges_e": ["W +0.39"], "dipole_D": 1.19, "symmetry_number": 2}, "GeH4": {"spin": "singlet", "reacting_bonds": ["Ge–H 1.53 Å, order 0.96"], "charges_e": ["Ge +0.24"], "dipole_D": 0.0, "symmetry_number": 12}, "WHBr4": {"spin": "doublet", "reacting_bonds": ["W–H 1.67 Å, order 0.91"], "charges_e": ["W +0.38"], "dipole_D": 0.37, "symmetry_number": 2}, "GeH3Br": {"spin": "singlet", "reacting_bonds": ["Ge–Br 2.30 Å, order 1.01"], "charges_e": ["Ge +0.30"], "dipole_D": 1.96, "symmetry_number": 3}}, "reaction_enthalpy_at_298_K_kJ_mol": {"ωB97M-V": -3.5, "PW6B95-D3(BJ)": 8.4, "PBE0-D3(BJ)": 3.2, "r²SCAN-D4": 8.4, "CCSD(T)": 8.4, "range": "11.9 kJ/mol, of values near zero", "signs": "differ"}, "of_which_zero_point_kJ_mol": 4.3, "reaction_entropy_at_298_K_J_mol_K": 25.3, "ωB97M-V_reaction_free_energy_at_1_bar_kJ_mol": {"100 °C": -12.9, "200 °C": -15.3, "300 °C": -17.6, "400 °C": -19.9}, "paths": [{"whole_spin": "doublet", "tries": 192, "path": "The lowest found. A lower one may exist.", "stages": [{"saddle_between": "the reactants' complex and the products' complex, by descents in DFT", "imaginary_mode_cm-1": "172i", "enthalpy_over_the_free_reactants_at_298_K_kJ_mol": {"ωB97M-V": 58.6, "PW6B95-D3(BJ)": 54.7, "PBE0-D3(BJ)": 54.2, "r²SCAN-D4": 67.6, "range": "13.4 kJ/mol, 23% of their mean size", "signs": "agree"}, "of_which_zero_point_kJ_mol": 6.9, "entropy_at_298_K_J_mol_K": -154.5, "parting": ["W–Br 2.62 Å, order 0.65", "Ge–H 1.84 Å, order 0.29"], "forming": ["W–H 1.75 Å, order 0.58", "Ge–Br 2.62 Å, order 0.50"], "other_bonds_between_the_two": ["W–Ge 3.24 Å, order 0.16"], "charge_on_the_first_reactants_atoms_e": -0.12, "spin_on_them": 1.0, "structure_Å": "W 0.00 0.00 0.00; Br -0.43 -1.27 -2.25; Br 2.06 -1.27 0.25; Br 0.66 1.81 -1.39; Br -2.42 0.42 0.13; Br 0.17 0.67 2.29; Ge -1.79 -2.66 -0.50; H -2.92 -2.61 -1.53; H -0.83 -3.84 -0.64; H -0.55 -1.62 0.38; H -2.41 -2.57 0.90"}], "lowest_complexes_found": [{"what": "the products' complex", "enthalpy_over_the_free_reactants_at_298_K_kJ_mol": {"ωB97M-V": -28.4, "PW6B95-D3(BJ)": -19.7, "PBE0-D3(BJ)": -22.1, "r²SCAN-D4": -7.1, "range": "21.3 kJ/mol, 110% of their mean size", "signs": "agree"}, "entropy_at_298_K_J_mol_K": -141.4, "parting": ["W–Br 2.78 Å, order 0.41", "Ge–H 2.59 Å, order 0.03"], "forming": ["W–H 1.68 Å, order 0.87", "Ge–Br 2.34 Å, order 0.87"], "charge_on_the_first_reactants_atoms_e": -0.16, "spin_on_them": 1.01}]}], "rates": {"°C": [100, 200, 300, 400], "log10_rate_constant_cm3_per_molecule_and_s": {"ωB97M-V": [-22.7, -20.9, -19.6, -18.8], "PW6B95-D3(BJ)": [-22.2, -20.5, -19.3, -18.4], "PBE0-D3(BJ)": [-22.1, -20.4, -19.2, -18.4], "r²SCAN-D4": [-24.0, -21.9, -20.5, -19.5], "range": [1.9, 1.5, 1.3, 1.1]}, "ωB97M-V_log10_chance_per_collision": [-13.2, -11.4, -10.2, -9.3], "ωB97M-V_limited_at_300_°C_by": "a saddle", "ωB97M-V_tunnelling_factor_at_the_highest_saddle": [1.0, 1.0, 1.0, 1.0]}, "doubts": ["An open 5d shell has strong spin–orbit coupling, which is left out, and can move these energies by tens of kJ/mol."], "run_times": ["search over shapes, conformers and spins, with the learned potential OrbMol-v2, 4 runs (5 to 6 atoms): 10 to 16 s each on 4 vCPUs (AMD EPYC, Intel Xeon).", "ωB97X-D3(BJ) relaxations and vibrations, and single points in four functionals, in PySCF, 2 runs (6 atoms): 2,672 to 6,955 s each on 16 vCPUs (AMD EPYC, Intel Xeon).", "ωB97X-D3(BJ) relaxations and vibrations, and single points in four functionals, in PySCF, 2 runs (5 atoms): 24 to 64 s each on 4 vCPUs (AMD EPYC).", "search for a reaction's path, with the learned potential OrbMol-v2, 2 runs (11 atoms): 309 to 555 s each on 16 vCPUs (AMD EPYC).", "ωB97X-D3(BJ) saddle search and vibrations, and single points in four functionals, in PySCF (11 atoms): 17,076 s on 16 vCPUs (AMD EPYC).", "ωB97X-D3(BJ) relaxation of a complex, its vibrations, and single points in four functionals, in PySCF (11 atoms): 6,140 s on 16 vCPUs (Intel Xeon).", "CCSD(T) in a triple-zeta basis, and MP2 in that and a quadruple-zeta one, in PySCF, 2 runs (6 atoms): 5,415 to 10,660 s each on 32 vCPUs (AMD EPYC, Intel Xeon).", "CCSD(T) in a triple-zeta basis, and MP2 in that and a quadruple-zeta one, in PySCF, 2 runs (5 atoms): 44 to 83 s each on 4 vCPUs (AMD EPYC, Intel Xeon)."]}